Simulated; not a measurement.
{"material": "A monolayer of CuInP₂S₆, of CuInP₂S₆'s type, in a vertical field", "series": ["A monolayer of CuInP₂S₆, of CuInP₂S₆'s type: the vertical field changes"], "method": "Plane-wave PAW DFT in VASP, for free-standing layers, in r²SCAN+rVV10, PBEsol and LDA at 600 eV and 6×6 k-points. Each method's structures were relaxed with no field or carriers, and their atoms are held, so only the electrons respond. A uniform field is applied across the layers, with a dipole correction. The stated field is the one in the vacuum, which is D/ε₀, and is positive upward. HSE06 gives single points on the r²SCAN+rVV10 structures, at 450 eV and 3×3 k-points. Levels are generalised Kohn–Sham ones, on the mesh and the lines of symmetry, or for HSE06 on its mesh and at the main method's edges and valleys. There is no spin or spin–orbit coupling. Each layer's type of structure is assumed, and it may never have been made in that form. The FFT grids are set by hand, so that compared runs share them, and VASP warns wherever one is under its accurate size.", "definitions": "The cell is hexagonal, with 10 atoms. The polar shift is the height of the mobile ion (Cu or Ag) over the middle of the chalcogens' two planes. The top of the reversal is the highest point of the path by which every cell reverses at once, with the lattice held and with no field or carriers. Its mirror image is then as high, and a path through a symmetric midway form crosses both. The opposite polarity is the polar form's mirror image, and so has these gaps and energies, and the opposite steps, at the opposite fields. The potential's step is the electrostatic potential in the vacuum above less that below, and so is positive where the dipole points up. Here the applied field's own drop is taken out, so the step has the layers' own dipole and the induced one. The screened thickness is the step's slope against the field, which for a uniform slab is its thickness times 1 − 1/ε. A gap is null where it wasn't calculated, or where the vacuum's own levels come near the conduction edge. Each list runs over the stated points.", "known_errors": ["The response to a field wasn't checked against measurements.", "With the atoms held, the lattice's own response is missing.", "Band edges and gaps weren't checked against measurements. These methods' gaps, HSE06's included, are usually under a free layer's quasiparticle gap."], "fields_V_per_nm": [-2, -1, -0.4, 0, 0.4, 1, 2], "polar form": {"potential's_step_mV": {"r²SCAN+rVV10": [-532.8, -24.0, 281.2, 484.8, 688.1, 993.2, 1501.9], "PBEsol": [-617.6, -100.8, 209.3, 416.0, 622.6, 932.6, 1449.4], "LDA": [-637.5, -120.0, 190.5, 397.4, 604.3, 914.6, 1432.1], "HSE06": [-513.8, null, null, 495.1, null, null, 1503.8]}, "screened_thickness_A": {"r²SCAN+rVV10": 5.09, "PBEsol": 5.17, "LDA": 5.17, "HSE06": 5.04}, "gap_eV": {"r²SCAN+rVV10": [2.105, 2.095, 2.088, 2.083, 2.078, 2.071, 2.058], "PBEsol": [1.736, 1.728, 1.723, 1.72, 1.716, 1.71, 1.699], "LDA": [1.765, 1.758, 1.753, 1.749, 1.745, 1.739, 1.729], "HSE06": [2.818, null, null, 2.843, null, null, 2.855]}}, "energies_meV_per_cell": {"the top of the reversal over the polar form": {"r²SCAN+rVV10": [231.53, 238.7, 243.06, 245.99, 248.95, 253.41, 260.95], "PBEsol": [205.28, 211.31, 214.98, 217.44, 219.93, 223.7, 230.06], "LDA": [201.13, 207.7, 211.72, 214.43, 217.17, 221.33, 228.39]}, "the mirror image of the reversal's top over the polar form": {"r²SCAN+rVV10": [226.6, 236.23, 242.07, 245.99, 249.93, 255.88, 265.89], "PBEsol": [200.94, 209.13, 214.11, 217.44, 220.8, 225.87, 234.41], "LDA": [201.13, 207.7, 211.72, 214.43, 217.17, 221.33, 228.39]}}, "r²SCAN+rVV10_structure_of_the_polar_form": {"cell_A": [[5.2712, -3.0433, 0.0], [5.2712, 3.0433, 0.0], [0.0, 0.0, 18.0]], "fractional_positions": {"Cu": "0.3333 0.3333 0.5757", "In": "0.6667 0.6667 0.4865", "P": "0.0000 0.0000 0.5597; 0.0000 0.0000 0.4358", "S": "0.9728 0.3347 0.5934; 0.6720 0.3112 0.4068; 0.6925 0.9728 0.5934; 0.0168 0.6720 0.4068; 0.3347 0.6925 0.5934; 0.3112 0.0168 0.4068"}}, "run_times": ["r²SCAN+rVV10 relaxation in VASP, 3 runs (10 atoms): 706 to 843 s each on 32 vCPUs (AMD EPYC, Intel Xeon).", "r²SCAN+rVV10 relaxation in VASP, 5 runs (10 atoms): 293 to 1,856 s each on 16 vCPUs (AMD EPYC, Intel Xeon).", "r²SCAN+rVV10 elastic band in VASP, 3 runs (10 atoms): 1,975 to 3,254 s each on 32 vCPUs (AMD EPYC).", "r²SCAN+rVV10 single point and bands in a field in VASP, 12 runs (10 atoms): 172 to 551 s each on 32 vCPUs (AMD EPYC).", "r²SCAN+rVV10 single point and bands in VASP, 2 runs (10 atoms): 201 to 223 s each on 32 vCPUs (AMD EPYC, Intel Xeon).", "PBEsol relaxation in VASP, 5 runs (10 atoms): 250 to 1,924 s each on 8 vCPUs (AMD EPYC, Intel Xeon).", "PBEsol relaxation in VASP, 2 runs (10 atoms): 741 to 1,503 s each on 16 vCPUs (AMD EPYC).", "PBEsol elastic band in VASP, 3 runs (10 atoms): 954 to 1,857 s each on 32 vCPUs (AMD EPYC, Intel Xeon).", "PBEsol single point and bands in a field in VASP, 6 runs (10 atoms): 144 to 340 s each on 16 vCPUs (AMD EPYC).", "PBEsol single point and bands in VASP (10 atoms): 197 s on 16 vCPUs (Intel Xeon).", "PBEsol single point and bands in a field in VASP, 6 runs (10 atoms): 132 to 240 s each on 32 vCPUs (AMD EPYC, Intel Xeon).", "PBEsol single point and bands in VASP (10 atoms): 140 s on 32 vCPUs (Intel Xeon).", "LDA relaxation in VASP, 4 runs (10 atoms): 299 to 1,543 s each on 8 vCPUs (AMD EPYC).", "LDA relaxation in VASP, 3 runs (10 atoms): 432 to 895 s each on 16 vCPUs (AMD EPYC).", "LDA elastic band in VASP, 3 runs (10 atoms): 1,183 to 1,837 s each on 32 vCPUs (AMD EPYC, Intel Xeon).", "LDA single point and bands in a field in VASP, 12 runs (10 atoms): 114 to 357 s each on 16 vCPUs (AMD EPYC, Intel Xeon).", "LDA single point and bands in VASP, 2 runs (10 atoms): 178 to 189 s each on 16 vCPUs (AMD EPYC).", "HSE06 single point in VASP, 3 runs (10 atoms): 201 to 361 s each on 32 vCPUs (AMD EPYC, Intel Xeon)."]}